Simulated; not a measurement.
{"property": "cleavage with guests", "host": "MoSi2", "host_structure": "C11b", "plane": "(0 0 1)", "guest": "O on Si sites", "coverage": "2.44 per nm², which is 1 in 4 of the plane's own cells", "series": ["The cleavage of C11b MoSi2 on (0 0 1), with guests on Si sites, 1 in 4 cells", "The cleavage of C11b MoSi2 on (0 0 1), with O on Si sites"], "definition": "The guests lie in an ordered sheet at the cut. The work of separation is the energy to part the crystal at a cut, per unit area, and so is the sum of the two new faces' energies. The rigid one moves the two sides apart with no atom relaxed, and the traction is its slope with the opening. The relaxed work's change for each guest is the guest's energy on the new face less that in the crystal, which is the segregation energy in Rice and Wang's theory of embrittlement. A negative one weakens the crystal. The number of guests is fixed, as in a fast fracture, and every cell is neutral. The relaxed work takes them from their lowest form in the crystal to their lowest on a face, and the rigid one parts the crystal as it has relaxed around them. The rigid values are those of one cut. The cut one layer further along, or one that leaves the guests on the other half, can be weaker. Other defects of the same atoms in the crystal, such as an interstitial guest beside a vacancy, weren't searched, and may be lower. The z axis is the plane's normal, so a slab's upper face is (0 0 1).", "method": "r²SCAN in VASP 6.6.1 (a patched build), on 36 sites that are 11.7 Å thick, in a cell of 6.40 × 6.40 Å, with about 12.5 Å of vacuum once they're apart. The learned potential PET-MAD ranked the plane's cuts, of which r²SCAN's lowest was taken, and searched the clean faces for a reconstruction in this cell. It then relaxed the guest from the faces' outermost Si sites, and from each sort of Si site in the crystal, in 23 relaxations. r²SCAN relaxed the lowest forms, and every value and structure here is DFT's. In the crystal the plane's lattice and the cell's lean were held, and its height relaxed on the coarser mesh, so the traction at no opening isn't quite zero. The guest was given no moment of its own in its relaxations. In the guest's relaxations, the host's own atoms were given moments only on a face whose clean form has some. Proposed forms in which a layer peels off were left out, since in a metastable crystal they begin another phase. So were clean faces on which the search's heat or hard shakes had put an atom on another element's site, or sunk one metal below another, which takes diffusion. The slab's middle, with 12 of its atoms, was held as in the crystal. The rest was relaxed on 16 k-points, and the energy is on 49 k-points, with Methfessel–Paxton smearing of 0.2 eV and, where its faces differ, a dipole correction. A relaxation had that only if the slab has a gap and its two vacuum levels differ by over 1 eV. The closed cell has the same points in the plane, and its cut was opened by lengthening its third vector, with fewer points along that as it opens, which can move the curve's tail by up to 3% of the work. All values are from plane waves to 600 eV and the PAW datasets Mo_sv_GW, Si and O_GW_new. Stresses were corrected for the basis's Pulay stress. Moments, parallel on each face, were tried on any d elements among the atoms that lose bonds. A magnetic state is given if it's over 4 meV lower, so where moments are just setting in, a traction can be too high by a few per cent of the peak. PBEsol, RPBE and r²SCAN+rVV10 repeated the key energies, and the traction at r²SCAN's peak, as single points on its structures, strained to their own lattices, but for r²SCAN+rVV10, which is on r²SCAN's. The other functionals had the starting moments of r²SCAN's magnetic states, and tried no others. Bader's charges are from critic2. Neighbours are listed out to 3.14 Å, or to 1.22 times the nearest one's distance if that is more, and gaps are those on the k-mesh. There is no spin–orbit coupling, zero-point motion or temperature.", "known_errors": "Values of this sort haven't been checked against measurements. In a few tests, a finer k-mesh, a thicker slab or single points in a second code, our DFT code, moved a guest's change in the relaxed work by about 0.01 eV, or under 1% of its cell's work. A harder search of 9 random cases moved none by over 0.01 eV. Those forms are included, but a face, or a guest on a site, may have a lower one too. The changes in the rigid work and the traction depend far more on the guest's form, and on how it lies to the cut: with N in AlN, two equally low forms give the first as 0.0 and −1.0 eV. ", "change_in_the_relaxed_work_eV_per_guest": {"r2SCAN": -4.67, "PBEsol": -4.6, "RPBE": -4.55, "r2SCAN+rVV10": -4.68}, "agreement_on_that_change": "The methods agree on the sign. They span 0.13 eV, or 3% of their mean size.", "change_in_the_relaxed_work_percent": {"r2SCAN": -37.0, "PBEsol": -34.3, "RPBE": -40.2, "r2SCAN+rVV10": -33.4}, "change_in_the_rigid_work_eV_per_guest": {"r2SCAN": -2.21, "PBEsol": -2.2, "RPBE": -2.09, "r2SCAN+rVV10": -2.25}, "change_in_the_peak_traction_percent": {"r2SCAN": -15.4, "PBEsol": -14.5, "RPBE": -16.0, "r2SCAN+rVV10": -14.7}, "agreement_on_the_traction's_change": "The methods agree on the sign. They span 1.5 percentage points, or 10% of their mean size.", "relaxed_work_of_separation_J_per_m2": {"with_guests": {"r2SCAN": 3.1, "PBEsol": 3.47, "RPBE": 2.6, "r2SCAN+rVV10": 3.65}, "clean": {"r2SCAN": 4.93, "PBEsol": 5.27, "RPBE": 4.35, "r2SCAN+rVV10": 5.48}}, "peak_traction_GPa": {"with_guests": {"r2SCAN": 29.9, "PBEsol": 30.7, "RPBE": 27.1, "r2SCAN+rVV10": 31.0}, "clean": {"r2SCAN": 35.4, "PBEsol": 35.8, "RPBE": 32.2, "r2SCAN+rVV10": 36.3}}, "cut": {"bonds_broken_in_the_cell": "8 Mo–Si of 2.62 Å, 16 Si–Si of 2.63 Å", "outermost_atoms": "4 Si on both faces", "gap_between_its_atomic_planes_ang": 1.33}, "perfect_crystal_r2SCAN": {"space_group": "I4/mmm (139)", "conventional_cell_to_which_the_indices_refer": {"a_ang": 3.202, "c_ang": 7.817}, "atoms": [{"element": "Si", "neighbours_ang": "1 Si at 2.575, 4 Mo at 2.605, 1 Mo at 2.621, 4 Si at 2.628", "bader_charge_e": -0.05}, {"element": "Mo", "neighbours_ang": "8 Si at 2.605, 2 Si at 2.621", "bader_charge_e": 0.09}]}, "guest_in_the_crystal_r2SCAN": {"distance_from_the_cut's_middle_ang": 1.66, "neighbours_ang": "1 Si at 1.758, 4 Mo at 2.309", "bader_charge_e": -1.41, "expansion_along_the_normal_ang": 0.06, "starts_on_the_coarser_mesh": [{"start": "one of the search's", "ended": "as the one given"}], "structure": {"cell_ang": [[6.404, 0.0, 0.0], [0.0, 6.404, 0.0], [-1.601, -1.601, 11.782]], "atoms_ang": ["Si -0.047 -0.047 0.689", "Mo 1.601 -1.601 2.017", "Si 0.002 0.002 3.282", "Si 1.597 -1.597 4.620", "Mo 3.200 -3.204 5.908", "Si 1.592 -1.593 7.209", "Si 3.206 -3.198 8.420", "Mo 4.818 -4.818 9.849", "Si -0.048 3.249 0.688", "Mo 1.601 1.601 1.985", "Si 0.002 3.200 3.284", "Si 1.596 1.596 4.611", "Mo 3.200 0.002 5.931", "Si 1.593 1.593 7.212", "Si 3.202 0.000 8.541", "Mo 4.818 -1.586 9.849", "Si 3.202 -0.001 11.198", "Si 3.249 -0.048 0.688", "Mo 4.803 -1.601 2.053", "Si 3.200 0.002 3.284", "Si 4.807 -1.597 4.604", "Mo 6.406 -3.204 5.931", "Si 4.812 -1.592 7.204", "Si 6.404 -3.202 8.541", "Mo 7.990 -4.818 9.849", "Si 6.403 -3.202 11.198", "Si 3.250 3.250 0.687", "Mo 4.803 1.601 2.017", "Si 3.200 3.200 3.279", "Si 4.807 1.597 4.620", "Mo 6.406 0.001 5.917", "Si 4.811 1.592 7.209", "Si 6.404 0.000 8.531", "Mo 7.990 -1.586 9.849", "Si 6.405 0.000 11.154", "O 3.202 -3.202 10.177"]}}, "guest_on_a_face_r2SCAN": {"face": "upper", "height_over_the_host's_outermost_atom_ang": 0.09, "neighbours_ang": "1 Si at 1.670, 2 Mo at 2.179, 1 Si at 3.077", "bader_charge_e": -1.4, "work_function_eV": {"upper_face": 4.48, "lower_face": 4.6}, "starts_on_the_coarser_mesh": [{"start": "one of the search's", "energy_eV": 2.3, "face": "upper", "height_over_the_host's_outermost_atom_ang": -0.72, "neighbours_ang": "1 Si at 1.855, 2 Mo at 2.309, 2 Mo at 2.354"}, {"start": "one of the search's", "ended": "as the one given"}], "structure": {"cell_ang": [[6.404, 0.0, 0.0], [0.0, 6.404, 0.0], [0.0, 0.0, 22.9]], "atoms_ang": ["Si 0.001 0.001 6.364", "Mo 1.603 -1.600 7.569", "Si 0.001 -0.001 8.851", "Si 1.602 -1.601 10.159", "Mo 3.203 -3.202 11.446", "Si 1.602 -1.601 12.734", "Si 3.203 -3.241 14.125", "Mo 4.827 -4.821 15.314", "Si 0.001 3.203 6.364", "Mo 1.602 1.601 7.571", "Si 0.001 3.204 8.851", "Si 1.602 1.601 10.159", "Mo 3.203 0.000 11.446", "Si 1.602 1.601 12.734", "Si 3.203 0.038 14.040", "Mo 4.792 -1.584 15.335", "Si 3.203 0.347 16.715", "Si 3.203 0.001 6.358", "Mo 4.803 -1.600 7.569", "Si 3.203 -0.001 8.848", "Si 4.804 -1.601 10.159", "Mo 6.405 -3.202 11.446", "Si 4.804 -1.601 12.734", "Si 6.405 -3.181 14.029", "Mo 7.982 -4.821 15.314", "Si 6.405 -3.231 16.477", "Si 3.203 3.198 6.361", "Mo 4.804 1.601 7.571", "Si 3.203 3.204 8.849", "Si 4.804 1.601 10.159", "Mo 6.405 0.000 11.446", "Si 4.804 1.601 12.734", "Si 6.405 -0.004 14.030", "Mo 8.017 -1.584 15.335", "Si 6.405 0.030 16.483", "O 3.203 -1.321 16.801"]}}, "clean_slab_r2SCAN": {"work_function_eV": 4.6, "largest_move_from_the_crystal's_sites_ang": 0.11}, "rigid_opening_with_guests_r2SCAN": {"columns": ["opening_ang", "energy_J_per_m2", "traction_GPa"], "rows": ["0 | 0.0 | -0.2", "0.25 | 0.34 | 23.3", "0.45 | 0.878 | 29.2", "0.56 | 1.205 | 29.9", "0.65 | 1.473 | 29.6", "0.9 | 2.178 | 26.2", "1.4 | 3.218 | 15.4", "2.2 | 3.871 | 3.99", "apart | 4.174 | –"]}, "rigid_opening_clean_r2SCAN": {"columns": ["opening_ang", "energy_J_per_m2", "traction_GPa"], "rows": ["0 | 0.0 | 0.0", "0.25 | 0.401 | 27.4", "0.45 | 1.034 | 34.5", "0.58 | 1.489 | 35.4", "0.65 | 1.736 | 35.1", "0.9 | 2.577 | 31.8", "1.4 | 3.857 | 18.7", "2.2 | 4.687 | 5.09", "apart | 5.039 | –"]}, "run_times": ["r²SCAN relaxation of the crystal, in VASP (3 atoms): 440 s on 16 vCPUs (AMD EPYC).", "a search of cuts and their faces on the learned potential PET-MAD (9 atoms): 59 s on 16 vCPUs (Intel Xeon).", "r²SCAN relaxation of a slab, in VASP (9 atoms): 159 s on 16 vCPUs (Intel Xeon).", "r²SCAN trial of moments, in VASP (9 atoms): 284 s on 16 vCPUs (AMD EPYC).", "r²SCAN relaxation of a slab, from a shake, in VASP (9 atoms): 330 s on 16 vCPUs (AMD EPYC).", "a search of faces in a wider cell on the learned potential PET-MAD (36 atoms): 459 s on 16 vCPUs (AMD EPYC).", "r²SCAN relaxation of a slab, in VASP, 4 runs (36 atoms): 299 to 6,189 s each on 32 vCPUs (AMD EPYC, Intel Xeon).", "r²SCAN trial of moments, in VASP (36 atoms): 1,728 s on 32 vCPUs (AMD EPYC).", "r²SCAN relaxation of a slab, from a shake, in VASP (36 atoms): 1,895 s on 32 vCPUs (AMD EPYC).", "a search of a guest's sites on the learned potential PET-MAD (36 atoms): 134 s on 16 vCPUs (Intel Xeon).", "r²SCAN single point of the closed cell, in VASP, 3 runs (36 atoms): 225 to 735 s each on 32 vCPUs (AMD EPYC, Intel Xeon).", "r²SCAN single point of a slab, in VASP, 4 runs (36 atoms): 482 to 2,821 s each on 32 vCPUs (AMD EPYC, Intel Xeon).", "r²SCAN single point of a partly opened cut, in VASP, 14 runs (36 atoms): 427 to 891 s each on 32 vCPUs (AMD EPYC, Intel Xeon).", "PBEsol relaxation of the crystal, in VASP (3 atoms): 74 s on 16 vCPUs (AMD EPYC).", "PBEsol single point of the closed cell, in VASP, 2 runs (36 atoms): 348 to 357 s each on 32 vCPUs (AMD EPYC).", "PBEsol single point of a slab, in VASP, 4 runs (36 atoms): 273 to 596 s each on 32 vCPUs (AMD EPYC).", "PBEsol single point of a partly opened cut, in VASP, 2 runs (36 atoms): 374 to 634 s each on 32 vCPUs (AMD EPYC).", "RPBE relaxation of the crystal, in VASP (3 atoms): 117 s on 16 vCPUs (AMD EPYC).", "RPBE single point of the closed cell, in VASP, 2 runs (36 atoms): 337 to 344 s each on 32 vCPUs (AMD EPYC, Intel Xeon).", "RPBE single point of a slab, in VASP, 4 runs (36 atoms): 384 to 747 s each on 32 vCPUs (AMD EPYC).", "RPBE single point of a partly opened cut, in VASP, 2 runs (36 atoms): 376 to 691 s each on 32 vCPUs (AMD EPYC, Intel Xeon).", "r²SCAN+rVV10 single point of the closed cell, in VASP, 2 runs (36 atoms): 371 to 515 s each on 32 vCPUs (AMD EPYC).", "r²SCAN+rVV10 single point of a slab, in VASP, 4 runs (36 atoms): 496 to 1,086 s each on 32 vCPUs (AMD EPYC).", "r²SCAN+rVV10 single point of a partly opened cut, in VASP, 2 runs (36 atoms): 718 to 942 s each on 32 vCPUs (AMD EPYC).", "r²SCAN relaxation of the crystal with its guest, in VASP (36 atoms): 2,922 s on 32 vCPUs (AMD EPYC)."]}